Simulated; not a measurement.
{"series": "Adsorption of SiH3(NSi2H6) on bixbyite Y₂O₃(111)", "what_changes": "how the surface is ended", "about": "These values are gathered from the members' own records, and the series may have further members that aren't given here. A pair of members is compared in the methods that have both. The methods disagree on it if two put it in opposite orders, each by more than any stated margin, and it's otherwise too close to tell if one is within that margin. Signs are counted likewise. A percentage is null where the mean size is within the margin. Agreement between methods doesn't show that they're right.", "quantities": [{"quantity": "adsorption energy, in eV", "methods_and_checks": ["Plane-wave PAW DFT, with one adsorbate in a periodic slab's cell. A learned potential proposed the poses, r²SCAN+rVV10 relaxed the best, and the other functionals took its lowest structure, which they relaxed again on metals and left as it was elsewhere, so another form may be lower in them. Each value is for the lowest structure found in which the adsorbate stays whole, counted from the clean slab and the free adsorbate, and is negative for binding. A member that reacted in every start, or in effect in its lowest structure, is missing. Reactions weren't searched for and no barrier was calculated, so a member with no remark on a lower product may be only metastable too. Members can also differ in their cell, as each one's coverage shows, and unlike surfaces in their slab's thickness and in how fully they're ended."], "members": [{"member": "bare bixbyite Y₂O₃(111)", "note": "0.5 per nm²; Si bonded to the surface's O at 1.66 Å; the search also met a lower product of a reaction, at -2.72 eV in r²SCAN+rVV10; its class is unchecked against measurements", "r²SCAN+rVV10": -2.07, "rev-vdW-DF2": -1.69, "RPBE-D3": -1.62, "HSE06-D3": -2.44, "ωB97M-V": -2.04}, {"member": "fluorinated bixbyite Y₂O₃(111), with 3.1 bridging F per nm²", "note": "0.5 per nm²; Si bonded to the surface's O at 1.69 Å; its class is unchecked against measurements", "r²SCAN+rVV10": -1.54, "rev-vdW-DF2": -1.16, "RPBE-D3": -0.93, "HSE06-D3": -1.85, "ωB97M-V": -1.56}, {"member": "hydroxylated bixbyite Y₂O₃(111), with 3.1 bridging OH per nm²", "note": "0.5 per nm²; Si bonded to the surface's O at 1.75 Å; its class is unchecked against measurements", "r²SCAN+rVV10": -1.97, "rev-vdW-DF2": -1.46, "RPBE-D3": -1.15, "HSE06-D3": -2.37, "ωB97M-V": -1.92}], "agreement": {"margin": 0.05, "all methods": {"on_each_member's_sign": {"agree": 3, "disagree": 0}, "on_each_pair's_order": {"agree": 3, "disagree": 0}}, "rev-vdW-DF2 against r²SCAN+rVV10": {"on_each_member's_sign": {"agree": 3, "disagree": 0}, "on_each_pair's_order": {"agree": 3, "disagree": 0}, "mean_difference": 0.423, "mean_absolute_difference_as_percent_of_the_mean_size": 22.8, "mean_absolute_difference_in_changes_between_members_as_percent_of_their_mean_size": 24.5}, "RPBE-D3 against r²SCAN+rVV10": {"on_each_member's_sign": {"agree": 3, "disagree": 0}, "on_each_pair's_order": {"agree": 3, "disagree": 0}, "mean_difference": 0.627, "mean_absolute_difference_as_percent_of_the_mean_size": 33.7, "mean_absolute_difference_in_changes_between_members_as_percent_of_their_mean_size": 69.8}, "HSE06-D3 against r²SCAN+rVV10": {"on_each_member's_sign": {"agree": 3, "disagree": 0}, "on_each_pair's_order": {"agree": 3, "disagree": 0}, "mean_difference": -0.36, "mean_absolute_difference_as_percent_of_the_mean_size": 19.4, "mean_absolute_difference_in_changes_between_members_as_percent_of_their_mean_size": 17.0}, "ωB97M-V against r²SCAN+rVV10": {"on_each_member's_sign": {"agree": 3, "disagree": 0}, "on_each_pair's_order": {"agree": 3, "disagree": 0}, "mean_difference": 0.02, "mean_absolute_difference_as_percent_of_the_mean_size": 1.8, "mean_absolute_difference_in_changes_between_members_as_percent_of_their_mean_size": 13.2}}}]}